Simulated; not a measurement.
{"formula": "Y3Sn7", "space_group": "Cmmm", "property": "electric field gradients and quadrupole couplings", "method": {"name": "r²SCAN", "program": "dft", "known_error": "In our tests on 74 crystals, 83 quadrupole couplings of various elements lay typically 10% from the measured ones, and within 25% four times in five, though small ones can be far off."}, "notes": ["The gradients are for atoms at rest. Vzz is the tensor's principal value of largest size. A site's number counts its element's sites in the structure's order.", "Spin–orbit coupling is left out, which can move the gradients at and beside Sn. In our tests it moved some heavy elements' by next to nothing, and Bi's in Bi₂Se₃ by over half."], "caution": "Some of these results are doubtful; see the notes after them.", "values": {"sites": {"Y1": {"Vzz_1e21_V_per_m2": 1.72, "asymmetry": 0.23}, "Y2": {"Vzz_1e21_V_per_m2": -0.99, "asymmetry": 0.96}, "Sn1": {"Vzz_1e21_V_per_m2": 23.0, "asymmetry": 0.01, "Vzz_axis": "along b"}, "Sn2": {"Vzz_1e21_V_per_m2": 15.4, "asymmetry": 0.58, "Vzz_axis": "along c"}, "Sn3": {"Vzz_1e21_V_per_m2": 13.9, "asymmetry": 0.6, "Vzz_axis": "along a"}, "Sn4": {"Vzz_1e21_V_per_m2": 16.7, "asymmetry": 0.89, "Vzz_axis": "along b"}}}, "structure": {"cell": {"a": 4.43, "b": 26.383, "c": 4.475}, "sites": [["Y", "2a", 0, 0, 0], ["Y", "4i", 0, 0.1864, 0], ["Sn", "2c", 0.5, 0, 0.5], ["Sn", "4i", 0, 0.4041, 0], ["Sn", "4j", 0, 0.0962, 0.5], ["Sn", "4j", 0, 0.2876, 0.5]], "relaxed_in": "r²SCAN", "starting_structure": "a guess, made by putting other elements into a known structure and scaling its cell"}, "ground_state": {"method": "r²SCAN", "program": "dft", "energy_above_hull_meV_per_atom": 37, "magnetic_order": "none"}, "notes_on_the_results": {"notes": ["By Löwdin's projections, Sn1's p orbital along the axis of Vzz holds 0.66 electrons, and the two across it 0.93 each on average; Sn2's p orbital along the axis of Vzz holds 0.75 electrons, and the two across it 0.95 each on average; Sn4's p orbital along the axis of Vzz holds 0.80 electrons, and the two across it 1.01 each on average. These counts move charge from anions to cations, so they compare only between sites with like neighbours, and to about 0.03 electron. In our tests such counts followed large changes of a gradient, but not always those of about 10%.", "At Y1 and Y2, a coarser mesh of k-points may change the gradient by up to a quarter, or by 0.04 × 10²¹ V/m² where it is small.", "Where the asymmetry is near 1, Vzz's sign and axis say little.", "The remaining notes are on the crystal's structure and ground state.", "Another structure of this formula, one built by analogy with a form of Tb₃Sn₇, in space group Cmmm too but with its atoms arranged differently, lies 18 meV per atom below the crystal."]}, "run_times": {"this_property": ["r²SCAN single point with electric field gradients, 2 runs (10 atoms): 7 s (720 k-points) and 40 s (1,600 k-points) on 16 vCPUs.", "r²SCAN single point (10 atoms, 432 k-points): 15 s on 16 vCPUs (Intel Xeon).", "Together these used 17 vCPU-minutes."]}}